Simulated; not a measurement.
{"formula": "Ca2Rh3IrGe4", "space_group": "P-4m2", "property": "orbital make-up of the electronic states", "method": {"name": "r²SCAN, with Löwdin's projections of the states", "program": "our DFT code", "known_error": "In our tests on 61 crystals, our DFT code and VASP agreed within 0.05 eV on a centre and 1 point on a share nine times in ten, but another choice of orbitals often changes a share by 10 to 60% of itself, and typically moves a centre by 0.1 eV, or by 0.3 for an early metal's d and 0.7 for a metal's p."}, "notes": ["Our DFT code projects the states on free atoms' orbitals, made orthogonal by Löwdin's method, and our own script averages over energy, so counts and shares are approximate.", "A shell's centre is the mean energy of the middle 80% of its filled states, over all its element's atoms, and its marks are the means around their 10% and 90% points. Its count includes its share of the bonds, so a formally empty shell has one too.", "Energies are from the Fermi level, and states are counted down to −12 eV, or −17 for Ge 4s and Ge 4p. A shell may have gaps between its marks, so its centre is a mean and needn't be a level. Weight in a distant band can pull a mark far out, and the centre too.", "Densities of states are of both spins, and are converged to about 5%, except beside narrow peaks and in dips. Those at the Fermi level are averaged over about 0.1 eV, so beside a steep edge they take in its tail.", "The rest of the states lies in shells that aren't named, such as most elements' outer s, or in no orbital, as between the atoms. Most metals' empty p shells aren't projected on, so their neighbours' counts and shares take in part of that weight.", "The empty d shell of Ca is projected on for the shares, and not for the counts.", "The d shell of Ca is wide enough to take in part of the neighbours' states, so its weight at the Fermi level can be too high.", "These states are calculated without spin–orbit coupling, which would split Ir 5d."], "values": {"filled_shells": {"Rh 4d": {"electrons_per_atom": 8.4, "centre_eV": -3.02, "lower_mark_eV": -5.1, "upper_mark_eV": -1.4}, "Ir 5d": {"electrons_per_atom": 8.2, "centre_eV": -3.26, "lower_mark_eV": -5.6, "upper_mark_eV": -1.4}, "Ge 4s": {"electrons_per_atom": 1.5, "centre_eV": -9.41, "lower_mark_eV": -10.9, "upper_mark_eV": -3.7}, "Ge 4p": {"electrons_per_atom": 3.0, "centre_eV": -3.84, "lower_mark_eV": -6.3, "upper_mark_eV": -1.1}}, "states_at_the_fermi_level_per_eV_per_atom": 0.27, "mean_states_per_eV_per_atom_in_ranges_from_the_fermi_level": {"−1.5 to 0 eV": 0.38, "−0.3 to 0 eV": 0.25, "0 to 0.3 eV": 0.32, "0 to 1.5 eV": 0.5}, "shares_at_the_fermi_level_percent": {"Rh 4d": 31, "Ge 4p": 29, "Ca 3d": 14, "Ir 5d": 10, "Ge 4s": 5, "the rest": 12}, "states_at_the_fermi_level_per_eV_per_atom_of_its_element": {"Ca 3d": 0.19, "Rh 4d": 0.27, "Ir 5d": 0.27, "Ge 4s": 0.035, "Ge 4p": 0.19}}, "structure": {"cell": {"a": 4.146, "c": 10.407}, "sites": [["Ca", "2g", 0, 0.5, 0.2507], ["Rh", "1a", 0, 0, 0], ["Rh", "1b", 0.5, 0.5, 0], ["Rh", "1c", 0.5, 0.5, 0.5], ["Ir", "1d", 0, 0, 0.5], ["Ge", "2g", 0, 0.5, 0.6242], ["Ge", "2g", 0, 0.5, 0.877]], "relaxed_in": "r²SCAN", "starting_structure": "a guess, made by putting other elements into another crystal's structure, and relaxing or resizing it with learned potentials"}, "ground_state": {"method": "r²SCAN", "program": "our DFT code", "energy_above_hull_meV_per_atom": 0, "magnetic_order": "none"}, "notes_on_the_results": {"notes": ["Within 1.5 eV of the Fermi level the density of states, per eV and atom and averaged over about 0.1 eV, is highest (0.70) at +1.25 eV. Within 1.5 eV of the Fermi level it is lowest (0.24) at −0.20 eV."]}, "run_times": {"this_property": ["Our DFT code, r²SCAN single point with density of states, 2 runs (10 atoms, 324 k-points, 1,792-point k-mesh for the density of states): 29 to 33 s each on 16 vCPUs (AMD EPYC).", "Of these, the runs added for the analysis of the shells (methods run: r²SCAN) used 8.8 vCPU-minutes.", "Of these, the runs added for the analysis of the Fermi level (methods run: r²SCAN) used 7.7 vCPU-minutes.", "A calculation may also rest on runs that weren't added for it."]}}